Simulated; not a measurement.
{"series": "Co clusters on bare Ge(100), with buckled dimers (p(2×2))", "what_changes": "the number of atoms", "about": "These values are gathered from the members' own records, and the series may have further members that aren't given here. A pair of members is compared in the methods that have both. The methods disagree on it if two put it in opposite orders, each by more than any stated margin, and it's otherwise too close to tell if one is within that margin. Signs are counted likewise. A percentage is null where the mean size is within the margin. Agreement between methods doesn't show that they're right.", "quantities": [{"quantity": "energy per atom over the bulk metal, in eV", "methods_and_checks": ["Slab DFT in our DFT code, on the lowest flat and heaped clusters that a search with learned potentials and DFT found. Each semilocal method relaxed those, and any hybrid's or VASP's values are single points. A positive binding is a gain. One that breaks or much stretches a bond of the slab counts as reacted, and is used only where no other was found, or where most clusters react. A cluster is heaped if an atom sits on top of others, or stands over 1.2 Å above one and clearly further from the slab, so an upright one counts. Any other is called flat, and can be tilted, puckered or even three-dimensional. Either may be a saddle. This method missed our own marks against measurements. In r²SCAN+rVV10, dimers' binding on metals had a median error of 47% (0.09 eV; always guessing the measured median gives 34%), too strong in 6 of 14, with the right sign in 10 of 11 changes over 0.1 eV. Lone atoms' binding, nearly all on metals, had a median error of 26% (0.53 eV; always guessing the measured median gives 15%), too strong in 21 of 26, with the right sign in 48 of 62 changes over 0.1 eV. Whether the flat cluster of six is the lower gave the observed wetting in 50 of 59 pairs, and wrongly said 'wets' in 9 and 'does not wet' in 0, while guessing that metals alone are wetted gets 50. No nitride, silica or passivated face was among these. The search can miss a form's lowest cluster, and the slab, its mesh or a sheet's cell can be too small. A search of twice the effort from another seed, on 25 random pairs whose surface mostly stays intact, ended over 0.1 eV lower for 8 of 129 structures and as much higher for 1 (by at most 1.2 eV, or 11% of that one's binding against free atoms). It found 6 forms that the first hadn't, and missed 3. With a denser mesh (and a metal one layer thicker) or a wider sheet, the binding per atom of 12 clusters of four against free atoms moved by at most 0.09 eV (2%). Heaped less flat moved by at most 0.11 eV (10% of its mean size), but for one case whose new search missed the lowest heap, by 2.0 eV."], "members": [{"member": "2 atoms", "note": "In rev-vdW-DF2 its lone adatom is another, from a wider search. The surface reacts, and a lower structure may well have been missed.", "r²SCAN+rVV10": 0.8, "PBEsol": 0.26, "rev-vdW-DF2": 0.45}, {"member": "3 atoms", "note": "In rev-vdW-DF2 its lone adatom is another, from a wider search. The surface reacts, and a lower structure may well have been missed.", "r²SCAN+rVV10": 0.68, "PBEsol": 0.13, "rev-vdW-DF2": 0.25}], "agreement": {"margin": 0.04, "all methods": {"on_each_member's_sign": {"agree": 2, "disagree": 0}, "on_each_pair's_order": {"agree": 1, "disagree": 0}}, "PBEsol against r²SCAN+rVV10": {"on_each_member's_sign": {"agree": 2, "disagree": 0}, "on_each_pair's_order": {"agree": 1, "disagree": 0}, "mean_difference": -0.545, "mean_absolute_difference_as_percent_of_the_mean_size": 73.6, "mean_absolute_difference_in_changes_between_members_as_percent_of_their_mean_size": 8.3}, "rev-vdW-DF2 against r²SCAN+rVV10": {"on_each_member's_sign": {"agree": 2, "disagree": 0}, "on_each_pair's_order": {"agree": 1, "disagree": 0}, "mean_difference": -0.39, "mean_absolute_difference_as_percent_of_the_mean_size": 52.7, "mean_absolute_difference_in_changes_between_members_as_percent_of_their_mean_size": 66.7}}}]}